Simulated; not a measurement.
{"formula": "SrY5Zn6", "space_group": "Cmmm", "property": "plasma frequency and Fermi velocity", "method": {"name": "r²SCAN", "program": "The DFT code and BoltzTraP2 26.3.1", "known_error": "In our tests on 28 metals, its plasma frequencies missed the measured ones by 13% in the median and were mostly too high, most of all in the magnets Fe and FeSn, at 1.7 and 2.6 times the measured."}, "notes": ["BoltzTraP2 interpolated the bands from 847 irreducible k-points. The sums over the Fermi surface are at 300 K, without spin–orbit coupling. The plasma frequency is Drude's, unscreened. All electrons are taken to have one mean free path λ, which isn't calculated. Correlations that make electrons heavier are left out."], "structure": {"cell": {"a": 5.102, "b": 15.366, "c": 7.195}, "sites": [["Sr", "2a", 0, 0, 0], ["Y", "2d", 0, 0, 0.5], ["Y", "4i", 0, 0.3329, 0], ["Y", "4j", 0, 0.3362, 0.5], ["Zn", "4l", 0, 0.5, 0.2705], ["Zn", "8n", 0, 0.1734, 0.2607]], "relaxed_in": "r²SCAN", "starting_structure": "a guess, made by putting other elements into a known structure and scaling its cell"}, "values": {"plasma_frequency_eV": 3.4, "rms_fermi_velocity_1e5_m_per_s": 3.73, "resistivity_times_mean_free_path_1e-16_ohm_m2": 16.9, "lowest_plasma_frequency_eV": 2.9, "highest_plasma_frequency_eV": 3.67, "resistivity_times_mean_free_path_along_best_axis_1e-16_ohm_m2": 14.5, "resistivity_times_mean_free_path_along_worst_axis_1e-16_ohm_m2": 22.4}, "ground_state": {"method": "r²SCAN", "program": "dft", "energy_above_hull_meV_per_atom": 44, "magnetic_order": "none"}, "notes_on_the_results": {"notes": ["The plasma frequency is 3.67 eV along b, 3.57 along a and 2.90 along c, with a root mean square of 3.40. On their own k-mesh, these sums have 0.75 states per eV and atom at the Fermi level.", "The resistivity times λ is 14.5 × 10⁻¹⁶ Ω m² along b, 15.5 along a and 22.4 along c, with a harmonic mean of 16.9."]}, "run_times": {"this_property": ["r²SCAN single point with band energies, 7 runs (12 atoms, 160 k-points): from 12 s (bands at 60 k-points) to 31 s (bands at 847 k-points) on 16 vCPUs (AMD EPYC), summing to 2.3 min.", "BoltzTraP2, band interpolation and Boltzmann transport, 4 runs (12 atoms, 9 bands): from 3 s (60 irreducible k-points) to 6 s (847 irreducible k-points) on 4 vCPUs (AMD EPYC), summing to 16 s.", "Together these used 38 vCPU-minutes."]}}